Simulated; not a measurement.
{"formula": "GaCrTi3Se8", "space_group": "R3m", "property": "magnetic ground state among collinear orders", "method": {"name": "r²SCAN", "program": "dft", "known_error": "On insulators without a U in our tests, it told rightly whether a magnet has a net moment or is an antiferromagnet in 124 of 135, missed measured ordered moments by 0.4 μB on average, and gave an order to 9 of 22 that really have none. Its competing phases and elements may have used any of our builds. Put on one zero, their energies agreed within 0.13 meV per atom in nine of ten, but about one magnetic run in fifty ended in another state."}, "notes": ["The moments are spins alone, and a site's is that within a sphere whose radius is about 0.4 of its atom's shortest bond.", "A label such as Se4 counts that element's sites, in the structure's order."], "caution": "Some of these results are doubtful; see the notes after them.", "values": {"magnetic_order": "antiferromagnetic", "kind_of_order_is_decided_in_this_method": true, "net_moment_μB_per_formula_unit": 0.0, "site_moments_μB": {"Cr": [2.84, -2.84], "Ti": [0.55, -0.55, 0.47, -0.47], "Se4": [0.03, -0.03]}, "list_of_orders": [{"order": "the ground state's order (spins opposed in all of the Cr–Ti pairs at 3.40 Å and 1/3 at 4.03 Å)", "energy_meV_per_magnetic_atom": -10.6}, {"order": "spins opposed in all of the Cr–Ti pairs at 3.40 Å and 2/3 at 4.03 Å", "energy_meV_per_magnetic_atom": -8.3}, {"order": "spins opposed in all of the Cr–Ti pairs at 3.40 Å and none at 4.03 Å", "energy_meV_per_magnetic_atom": -5.8}, {"order": "spins opposed in none of the Cr–Ti pairs at 3.40 Å and all at 4.03 Å", "energy_meV_per_magnetic_atom": -4.2}, {"order": "Cr opposed to Ti (spins opposed in all of the Cr–Ti pairs at 3.40 Å and all at 4.03 Å)", "energy_meV_per_magnetic_atom": -0.4}, {"order": "parallel spins", "energy_meV_per_magnetic_atom": 0}]}, "structure": {"cell": {"a": 7.391, "c": 18.19}, "sites": [["Ga", "3a", 0, 0, 0], ["Cr", "3a", 0, 0, 0.3777], ["Ti", "9b", 0.1879, 0.8121, 0.1995], ["Se", "3a", 0, 0, 0.1321], ["Se", "3a", 0, 0, 0.6242], ["Se", "9b", 0.1671, 0.8329, 0.453], ["Se", "9b", 0.1787, 0.8213, 0.9528]], "relaxed_in": "r²SCAN", "starting_structure": "a guess, made by putting other elements into another crystal's structure, and relaxing or resizing it with learned potentials"}, "ground_state": {"method": "r²SCAN", "program": "dft", "energy_above_hull_meV_per_atom": 1}, "notes_on_the_results": {"notes": ["By their coarse meshes of k-points, the list's energies can be several meV off.", "Spins are parallel out to 3.22 Å, and opposed in all of the Cr–Ti pairs at 3.38 Å and in 1/3 at 4.04 Å.", "This is the lowest state found from 11 collinear starts. The list's distances and energies, per Cr or Ti atom, are from rougher runs with fewer k-points, on the structure to which parallel spins first relaxed. With the two compared states relaxed and with the full k-points, this state lies 5.7 meV per Cr or Ti atom below parallel spins. The list leaves out further states, from +6.6 up.", "Parallel spins gain 14.8 meV per Cr or Ti atom on leaving the crystal's symmetry, under which the electrons share a degenerate level's orbitals equally. That comes from filling some of those orbitals rather than others, together with the distortion, and mostly from the filling if the atoms hardly move. The comparison of the orders allows for it.", "In its magnetic order, a distortion shifts atoms by up to 0.06 Å, which is averaged out in the structure that is given. Before that averaging, 1/3 of Ti has 6 Se at 2.48 to 2.74 Å and 2/3 has 6 Se at 2.48 to 2.75 Å.", "Calculated moments can open a gap as narrow as this crystal's in one that is really a metal, as r²SCAN's do in TaSe₂, though a real gap may also be wider."]}}